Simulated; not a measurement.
{"formula": "BaAtCl", "space_group": "Pnma", "property": "relaxed structure and formation energy", "method": {"name": "r²SCAN+rVV10", "program": "our DFT code", "known_error": "On compounds with a large volume per atom in our tests, it missed measured formation enthalpies by 0.06 eV per atom and volumes by 1.7% on average."}, "notes": ["A learned potential took the relaxation's first steps, and DFT finished it. No distortion of lower symmetry was looked for, except any that an order of spins or orbitals brings, so the crystal may be unstable against one.", "The values with spin–orbit coupling rest on a further run, with no atom moved. All the others leave it out. In our tests on six compounds, our DFT code and VASP differed by 0.01 eV per atom on average in the coupling's effect on the formation energy.", "The hull is built from a list of measured and predicted phases of these elements, in the same method. Most of those were relaxed by a learned potential and then loosely by DFT, which in a few left the potential's cell as it was.", "The formation energy is relative to bcc Ba, solid At₂ (a calculated form, as the solid has never been made) and Cl₂ molecules.", "Our list of phases has no other structure of this formula, so none was compared.", "Nearly all the compounds of At from which the hull is built are copies of like elements' compounds, so a missing competing phase is likelier than usual.", "Spin–orbit coupling, left out unless a result names it, is strong in At. In our r²SCAN tests it raised four astatides' formation energies by 0.2 eV per At atom, lowered KAtF₄'s by as much, and narrowed the astatides' gaps by up to 0.9 eV.", "Astatine has no stable isotope, so this crystal is radioactive.", "The gap in r²SCAN+rVV10 is typically 20 to 30% too narrow, by our tests.", "With spin–orbit coupling a gap in r²SCAN+rVV10 is usually too narrow, so it needn't be nearer the real one than the gap without."], "structure": {"cell": {"a": 8.683, "b": 5.061, "c": 9.768}, "sites": [["Ba", "4c", 0.2124, 0.25, 0.1173], ["At", "4c", 0.4791, 0.25, 0.8283], ["Cl", "4c", 0.354, 0.25, 0.4323]], "relaxed_in": "r²SCAN+rVV10", "before_relaxation": {"source": "a guess, made by putting other elements into another crystal's structure, with its cell estimated from like compounds, by learned potentials and a fit to DFT's volumes", "space_group": "Pnma", "cell": {"a": 8.969, "b": 5.247, "c": 9.545}, "sites": [["Ba", "4c", 0.2047, 0.25, 0.1115], ["At", "4c", 0.486, 0.25, 0.8269], ["Cl", "4c", 0.349, 0.25, 0.4269]]}}, "values": {"formation_energy_eV_per_atom": -2.47, "energy_above_hull_meV_per_atom": 0, "band_gap_eV": 3.73, "gap_is_direct": true, "least_direct_gap_eV": 3.73, "density_g_per_cm3": 5.92, "volume_Å3_per_atom": 35.77, "magnetic_order": "none", "formation_energy_with_spin_orbit_eV_per_atom": -2.394, "band_gap_with_spin_orbit_eV": 3.05, "least_direct_gap_with_spin_orbit_eV": 3.05, "dimensions_of_bonding": 3, "is_polar": false, "nearest_neighbours_Å": {"Ba–Cl": 3.15, "Ba–At": 3.65}, "neighbours": {"Ba": "4 Cl (1 at 3.15, 2 at 3.16 and 1 at 3.31 Å) and 5 At (1 at 3.65, 2 at 3.66 and 2 at 3.72 Å)", "At": "5 Ba (1 at 3.65, 2 at 3.66 and 2 at 3.72 Å)", "Cl": "4 Ba (1 at 3.15, 2 at 3.16 and 1 at 3.31 Å)"}, "lowest_mixture_of_other_formulas": [{"formula": "Ba7At2Cl12", "space_group": "P-6", "share_of_atoms": 0.583, "formation_energy_eV_per_atom": -2.876, "structure_is_by_analogy": true}, {"formula": "BaAt2", "space_group": "Pnma", "share_of_atoms": 0.417, "formation_energy_eV_per_atom": -1.819, "structure_is_by_analogy": true}], "energy_above_that_mixture_meV_per_atom": -35}, "notes_on_the_results": {"notes": ["Through its 4 Cl, Ba shares edges with 2 Ba, and corners with 8 Ba (Ba–Cl–Ba 103 to 118°). That count leaves out At.", "The relaxed crystal is itself among the listed phases, one built by analogy with a form of BaIBr.", "No moments survive from a start with parallel spins.", "The band gap is direct, at Γ."]}, "run_times": {"relaxation_and_ground_state": ["The learned potential PET-MAD, first guess at the structure, which DFT may not use (12 atoms): 10 s on 4 vCPUs (AMD EPYC).", "Our DFT code, r²SCAN+rVV10 single point, 2 runs (12 atoms): 33 s (16 k-points) and 2.5 min (24 k-points, spin-polarised) on 4 vCPUs (Intel Xeon).", "Our DFT code, r²SCAN+rVV10 relaxation, 2 runs (12 atoms): 31 s (90 k-points, 2 steps) and 4.5 min (24 k-points, 23 steps) on 16 vCPUs (Intel Xeon).", "Our DFT code, r²SCAN+rVV10 single point with band energies (12 atoms, 24 k-points, bands at 35 k-points): 14 s on 16 vCPUs (Intel Xeon).", "Our DFT code, r²SCAN+rVV10 single point with band energies (12 atoms, 24 k-points, bands at 5 k-points): 43 s on 4 vCPUs (Intel Xeon).", "Our DFT code, r²SCAN+rVV10+SOC single point with band energies, 2 runs (12 atoms, 16 k-points): 95 s (bands at 12 k-points) and 9.5 min (with a search for the band edges over many further k-points) on 16 vCPUs (Intel Xeon).", "Together these used 4.6 vCPU-hours."]}}